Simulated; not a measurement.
{"series": "Pairs of Mg on a site of Al with a defect on a site of Al in wurtzite AlN, at the charge -1", "what_changes": "the partner", "about": "These values are gathered from the members' own records, and the series may have further members that aren't given here. A pair of members is compared in the methods that have both. The methods disagree on it if two put it in opposite orders, each by more than any stated margin, and it's otherwise too close to tell if one is within that margin. Signs are counted likewise. A percentage is null where the mean size is within the margin. Agreement between methods doesn't show that they're right.", "quantities": [{"quantity": "the relaxation volume with the Fermi level tied to the valence band's edge, in Å³", "methods_and_checks": ["Plane-wave PAW DFT, from supercells' stresses, with each method on its own lattice. Against measurements, and as a share of their mean size, HSE06 missed the volumes of 12 dopants in Si, Ge, GaAs and diamond by 20% on average, the pressure shifts of 16 levels in Si, Ge, GaAs and InP by 19%, and the traceless dipoles of 6 defects in Si and diamond by 26%, with every clear sign right. Most of those levels' shifts are largely the band's own. No other host was checked, and so no oxide or nitride."], "members": [{"member": "B on a site of Al", "HSE06": -5.3, "DD-r²SCAN": -5.1, "r²SCAN": -5.2}, {"member": "Be on a site of Al", "HSE06": 0.9, "DD-r²SCAN": 1.2, "r²SCAN": 0.7}, {"member": "Ca on a site of Al", "HSE06": 16.8, "DD-r²SCAN": 16.7, "r²SCAN": 16.6}, {"member": "Hf on a site of Al", "HSE06": 14.2, "DD-r²SCAN": 14.1, "r²SCAN": 14.1, "HSEsol": 13.6}, {"member": "Li on a site of Al", "HSE06": 9.2, "DD-r²SCAN": 9.1, "r²SCAN": 8.7}, {"member": "Mg on a site of Al", "HSE06": 10.0, "DD-r²SCAN": 9.9, "r²SCAN": 9.7}, {"member": "Ti on a site of Al", "HSE06": 9.6, "DD-r²SCAN": 9.7, "r²SCAN": 9.4, "HSEsol": 9.1}, {"member": "Y on a site of Al", "HSE06": 17.3, "DD-r²SCAN": 17.3, "r²SCAN": 17.3, "HSEsol": 16.7}, {"member": "Zn on a site of Al", "HSE06": 8.8, "DD-r²SCAN": 8.7, "r²SCAN": 8.1}, {"member": "Zr on a site of Al", "HSE06": 14.1, "DD-r²SCAN": 14.3, "r²SCAN": 14.2, "HSEsol": 13.5}, {"member": "a vacancy of Al", "HSE06": 9.1, "DD-r²SCAN": 9.2, "r²SCAN": 8.6}], "agreement": {"margin": 0.7, "all methods": {"on_each_member's_sign": {"agree": 10, "disagree": 0, "too_close_to_tell": 1}, "on_each_pair's_order": {"agree": 46, "disagree": 0, "too_close_to_tell": 9}}, "DD-r²SCAN against HSE06": {"on_each_member's_sign": {"agree": 11, "disagree": 0}, "on_each_pair's_order": {"agree": 46, "disagree": 0, "too_close_to_tell": 9}, "mean_difference": 0.0364, "mean_absolute_difference_as_percent_of_the_mean_size": 1.2, "mean_absolute_difference_in_changes_between_members_as_percent_of_their_mean_size": 2.3}, "r²SCAN against HSE06": {"on_each_member's_sign": {"agree": 10, "disagree": 0, "too_close_to_tell": 1}, "on_each_pair's_order": {"agree": 47, "disagree": 0, "too_close_to_tell": 8}, "mean_difference": -0.227, "mean_absolute_difference_as_percent_of_the_mean_size": 2.5, "mean_absolute_difference_in_changes_between_members_as_percent_of_their_mean_size": 4.1}, "HSEsol against HSE06": {"on_each_member's_sign": {"agree": 4, "disagree": 0}, "on_each_pair's_order": {"agree": 5, "disagree": 0, "too_close_to_tell": 1}, "mean_difference": -0.575, "mean_absolute_difference_as_percent_of_the_mean_size": 4.2, "mean_absolute_difference_in_changes_between_members_as_percent_of_their_mean_size": 1.3}}}]}